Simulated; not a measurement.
{"material": "P6₃/mmc GaS(0001) on Fm-3m K₂S(111)", "family": "junctions of semiconductors and insulators", "design": {"substrate": "K2S", "film": "GaS", "fit": 1}, "method": "One abrupt interface between two stoichiometric slabs in vacuum, at 0 K, with the film strained to the substrate. Indices are on the axes of each space group's standard setting. Each crystal was relaxed beforehand in r²SCAN+rVV10 in VASP. The learned potential PET-MAD ranked its faces and endings, and with D3 chose the arrangement, and but for magnetic metals and some other magnets set the film's thinning and inner displacements and each slab's far face, which DFT holds as they are. r²SCAN+rVV10 in our DFT code (PAW, 480 eV, dipole correction) relaxed up to 6 Å on each side of the interface, and the same atoms of each slab alone, for up to three pairs of endings. The values are those of the pair with the highest work of separation less the cost of its two cuts, which is the potential's less what the bare slabs gain in DFT. Band edges are those of the unstrained bulk crystals in HSE06, plus any spin–orbit shift from r²SCAN in VASP, lined up by the atoms' potentials in each slab's middle, and followed to the interface along any field there.", "check_against_measurements": {"summary": "The valence offsets were compared with published measurements on 103 pairs, whatever face was measured, and the conduction offsets on 40, many of them derived from measured gaps. They were 0.91 and 0.93 eV off (root mean square). Half of the valence offsets were within 0.38 eV, but 19 missed by over 1 eV, and the worst by 3.9 eV. Sorted afterwards, those with a face that is said to be made neutral by a partly filled plane, or with a warning of a field, did no better than predicting no change, and those with a gap of over 6 eV were about 1.2 eV off. The work and the dipole are unchecked. About a fifth of the library was added after this comparison: most of its magnets, ordered alloys and semimetals, every crystal of over 24 atoms, and those with Pr, Nd or a noble gas.", "properties": {"valence offset": {"bar": "missed, with a mean error in a change of 0.92 eV, against a bar of 0.35 and 1.76 for predicting no change", "least_change_taken_as_resolved": "0.95 eV"}, "conduction offset": {"bar": "missed, with a mean error in a change of 0.70 eV, against a bar of 0.35 and 1.42 for predicting no change", "least_change_taken_as_resolved": "0.95 eV"}}}, "known_limit": "Our DFT code often warns that a k-mesh, which is shifted off Γ, lacks the crystal's symmetry. For 107 bulk crystals with that warning, the HSE06 gaps were within 0.1 eV of VASP's. Its effect on the slabs is untested.", "warnings": ["Nothing tests how far the two crystals would react in time, or whether this interface could be grown. Other faces, endings or oxygen contents can give very different values."], "substrate": {"formula": "K2S", "space_group": "Fm-3m", "lattice_lengths_A": [7.365, 7.365, 7.365], "face": "(111)", "cells_in_the_ending": 1, "outer_planes_before_relaxing": "K, S at 1.1 Å, K at 2.1 Å", "on_the_relaxed_bare_face": "each element's outermost atom lies at a depth of 0.0 Å for K and 1.1 Å for S", "hse06_gap_eV": 3.36, "r2scan_rvv10_gap_without_spin_orbit_coupling_eV": 2.68, "spin_orbit_coupling_included": false, "bare_ionisation_energy_eV": 3.83, "bare_electron_affinity_eV": 0.48}, "film": {"formula": "GaS", "space_group": "P6_3/mmc", "lattice_lengths_A": [3.578, 3.578, 15.471], "face": "(0001)", "cells_in_the_ending": 1, "outer_planes_before_relaxing": "S, Ga at 1.1 Å", "on_the_relaxed_bare_face": "each element's outermost atom lies at a depth of 0.0 Å for S and 1.1 Å for Ga", "note": "The lattice lengths are the unstrained crystal's, and the bare levels the strained film's.", "hse06_gap_eV": 2.28, "r2scan_rvv10_gap_without_spin_orbit_coupling_eV": 1.82, "spin_orbit_coupling_included": true, "bare_ionisation_energy_eV": 6.01, "bare_electron_affinity_eV": 3.73}, "fit": "9 cells of GaS(0001) on 4 of K₂S(111), with [2-1-10] along [10-1], in 94.0 Å² and 168 atoms; the film is strained by −3.0% and −3.0% in the plane and +1.9% along its normal", "values": {"valence_offset_eV": -1.43, "conduction_offset_eV": -2.51, "work_of_separation_J_per_m2": 0.19, "shortest_distance_across_A": 3.3, "interface_dipole_eV": 0.74, "alignment": "staggered (type II), with the lower conduction edge in GaS and the higher valence edge in K₂S"}, "standard_errors": {}, "definitions": {"valence_offset_eV": "The film's valence edge less the substrate's.", "conduction_offset_eV": "The film's conduction edge less the substrate's.", "work_of_separation_J_per_m2": "The energy to part the interface into two relaxed slabs, with the film still strained.", "shortest_distance_across_A": "The shortest distance between an atom of the substrate and one of the film.", "interface_dipole_eV": "How far joining raises the film's levels against the substrate's, from where a common vacuum level puts them."}, "search": ["the learned potential PET-MAD, with D3's dispersion, relaxed 32 placings, and has a work of separation of 0.40 J/m² for this one", "K₂S ends, before relaxing and in one cell of its face, in K, S at 1.1 Å, K at 2.1 Å", "GaS ends, before relaxing and in one cell of its face, in S, Ga at 1.1 Å"], "other_endings": [], "bonding": "shortest distance across 3.30 Å (S–K, the film's atom first); contacts within 1.17 times their covalent radii and 0.7 Å of both atoms' shortest: S–K 3.2 per nm² at 3.30–3.32 Å", "structure": {"cell_A": [[10.416, 0.0, 0.0], [-5.208, 9.021, 0.0], [0.0, 0.0, 56.0]], "symbols": "K S K K S K K S K K S K K S K K S K K S K K S K K S K K S K K S K K S K K S K K S K K S K K S K K S K K S K K S K K S K S Ga Ga S S Ga Ga S S Ga Ga S S Ga Ga S S Ga Ga S S Ga Ga S S Ga Ga S S Ga Ga S S Ga Ga S S Ga Ga S S Ga Ga S S Ga Ga S S Ga Ga S S Ga Ga S S Ga Ga S S Ga Ga S S Ga Ga S S Ga Ga S S Ga Ga S S Ga Ga S S Ga Ga S S Ga Ga S S Ga Ga S S Ga Ga S S Ga Ga S S Ga Ga S S Ga Ga S", "substrate_atoms": 60, "positions_from_the_learned_potential_A": [[2.61, 1.51, 6.63], [0.01, 3.01, 7.68], [-2.59, 4.52, 8.76], [-0.0, 3.01, 10.88], [-2.6, 4.51, 11.92], [2.6, 1.5, 12.98], [-2.6, 4.51, 15.11], [2.6, 1.5, 16.17], [0.0, 3.01, 17.24], [2.6, 1.5, 19.36], [0.0, 3.01, 20.43], [7.82, 4.5, 21.54], [0.01, 3.0, 23.71], [0.0, 0.0, 24.63], [2.61, 1.46, 25.85], [0.0, 6.02, 6.63], [-2.6, 7.52, 7.68], [0.01, 0.01, 8.76], [-2.61, 7.52, 10.88], [5.21, 9.02, 11.92], [-0.0, 6.01, 12.98], [5.21, 9.02, 15.11], [0.0, 6.01, 16.17], [-2.6, 7.52, 17.24], [0.0, 6.01, 19.36], [-2.6, 7.52, 20.43], [-0.0, 0.01, 21.53], [-2.59, 7.52, 23.66], [-2.59, 4.51, 24.63], [-0.03, 6.05, 25.87], [7.82, 1.51, 6.63], [5.21, 3.01, 7.68], [2.61, 4.52, 8.76], [5.2, 3.01, 10.88], [2.6, 4.51, 11.92], [7.81, 1.5, 12.98], [2.6, 4.51, 15.11], [7.81, 1.5, 16.17], [5.21, 3.01, 17.24], [7.81, 1.5, 19.36], [5.21, 3.01, 20.43], [2.61, 4.51, 21.55], [5.21, 3.01, 23.69], [5.22, 0.01, 24.63], [7.83, 1.51, 25.94], [5.21, 6.02, 6.63], [2.61, 7.52, 7.68], [5.22, 0.01, 8.76], [2.6, 7.52, 10.88], [0.0, 9.02, 11.92], [5.21, 6.01, 12.98], [0.0, 9.02, 15.11], [5.21, 6.01, 16.17], [2.6, 7.52, 17.24], [5.21, 6.01, 19.36], [2.6, 7.52, 20.43], [5.22, 0.0, 21.54], [2.61, 7.52, 23.7], [2.61, 4.51, 24.65], [5.27, 6.05, 25.87], [2.65, 8.51, 49.37], [0.92, 7.51, 48.25], [0.92, 7.51, 45.81], [2.65, 8.51, 44.69], [0.94, 7.51, 41.46], [2.68, 8.52, 40.34], [2.7, 8.51, 37.91], [0.96, 7.51, 36.78], [2.65, 8.48, 33.6], [0.92, 7.48, 32.49], [0.91, 7.5, 30.05], [2.65, 8.48, 28.89], [-4.29, 8.51, 49.37], [4.39, 7.51, 48.25], [4.39, 7.51, 45.81], [-4.29, 8.51, 44.69], [4.41, 7.51, 41.46], [-4.27, 8.52, 40.34], [-4.25, 8.51, 37.91], [4.43, 7.51, 36.78], [-4.29, 8.48, 33.6], [4.39, 7.48, 32.49], [4.39, 7.5, 30.04], [-4.28, 8.48, 28.88], [-0.82, 8.51, 49.37], [-2.56, 7.51, 48.25], [-2.55, 7.51, 45.81], [-0.82, 8.51, 44.69], [-2.53, 7.51, 41.46], [-0.8, 8.52, 40.34], [-0.78, 8.51, 37.91], [-2.51, 7.51, 36.78], [-0.82, 8.48, 33.6], [-2.55, 7.48, 32.48], [-2.55, 7.48, 30.04], [-0.82, 8.47, 28.88], [4.39, 5.51, 49.37], [2.65, 4.5, 48.25], [2.65, 4.5, 45.81], [4.39, 5.5, 44.69], [2.68, 4.51, 41.46], [4.41, 5.51, 40.34], [4.43, 5.51, 37.91], [2.7, 4.5, 36.78], [4.39, 5.47, 33.6], [2.66, 4.47, 32.5], [2.65, 4.47, 30.06], [4.39, 5.47, 28.94], [-2.56, 5.51, 49.37], [6.12, 4.5, 48.25], [6.13, 4.5, 45.81], [-2.56, 5.5, 44.69], [6.15, 4.51, 41.46], [-2.53, 5.51, 40.34], [-2.51, 5.51, 37.91], [6.17, 4.5, 36.78], [-2.55, 5.47, 33.6], [6.13, 4.47, 32.49], [6.15, 4.47, 30.05], [-2.56, 5.48, 28.88], [0.92, 5.51, 49.37], [-0.82, 4.5, 48.25], [-0.82, 4.5, 45.81], [0.92, 5.5, 44.69], [-0.8, 4.51, 41.46], [0.94, 5.51, 40.34], [0.96, 5.51, 37.91], [-0.78, 4.5, 36.78], [0.92, 5.47, 33.6], [-0.82, 4.47, 32.49], [-0.84, 4.47, 30.04], [0.92, 5.47, 28.93], [6.12, 2.5, 49.37], [4.39, 1.49, 48.25], [4.39, 1.49, 45.81], [6.12, 2.49, 44.69], [4.41, 1.5, 41.46], [6.15, 2.5, 40.34], [6.17, 2.5, 37.91], [4.43, 1.5, 36.78], [6.13, 2.47, 33.6], [4.39, 1.46, 32.49], [4.41, 1.45, 30.04], [6.13, 2.47, 28.89], [-0.82, 2.5, 49.37], [7.86, 1.49, 48.25], [7.86, 1.49, 45.81], [-0.82, 2.49, 44.69], [7.88, 1.5, 41.46], [-0.8, 2.5, 40.34], [-0.78, 2.5, 37.91], [7.91, 1.5, 36.78], [-0.82, 2.47, 33.6], [7.86, 1.46, 32.49], [7.86, 1.46, 30.05], [-0.82, 2.47, 28.89], [2.65, 2.5, 49.37], [0.92, 1.49, 48.25], [0.92, 1.49, 45.81], [2.65, 2.49, 44.69], [0.94, 1.5, 41.46], [2.68, 2.5, 40.34], [2.7, 2.5, 37.91], [0.96, 1.5, 36.78], [2.65, 2.47, 33.6], [0.92, 1.46, 32.49], [0.9, 1.45, 30.04], [2.65, 2.47, 28.94]], "relaxed_positions_A": [[2.61, 1.51, 6.63], [0.01, 3.01, 7.68], [-2.59, 4.52, 8.76], [-0.0, 3.01, 10.88], [-2.6, 4.51, 11.92], [2.6, 1.5, 12.98], [-2.6, 4.51, 15.11], [2.6, 1.5, 16.17], [0.0, 3.01, 17.24], [2.6, 1.5, 19.36], [0.0, 3.01, 20.43], [7.81, 4.51, 21.51], [0.0, 3.0, 23.63], [0.0, 0.0, 24.71], [2.61, 1.48, 25.74], [0.0, 6.02, 6.63], [-2.6, 7.52, 7.68], [0.01, 0.01, 8.76], [-2.61, 7.52, 10.88], [5.21, 9.02, 11.92], [0.0, 6.01, 12.98], [5.21, 9.02, 15.11], [0.0, 6.01, 16.17], [-2.6, 7.52, 17.24], [0.0, 6.01, 19.36], [-2.6, 7.52, 20.43], [-0.0, 0.0, 21.5], [-2.6, 7.52, 23.61], [-2.6, 4.51, 24.72], [-0.01, 6.03, 25.76], [7.82, 1.51, 6.63], [5.21, 3.01, 7.68], [2.61, 4.52, 8.76], [5.2, 3.01, 10.88], [2.6, 4.51, 11.92], [7.81, 1.5, 12.98], [2.6, 4.51, 15.11], [7.81, 1.5, 16.17], [5.21, 3.01, 17.24], [7.81, 1.5, 19.36], [5.21, 3.01, 20.43], [2.61, 4.51, 21.52], [5.22, 3.01, 23.63], [5.22, 0.0, 24.72], [7.82, 1.5, 25.84], [5.21, 6.02, 6.63], [2.61, 7.52, 7.68], [5.22, 0.01, 8.76], [2.6, 7.52, 10.88], [0.0, 9.02, 11.92], [5.21, 6.01, 12.98], [0.0, 9.02, 15.11], [5.21, 6.01, 16.17], [2.6, 7.52, 17.24], [5.21, 6.01, 19.36], [2.6, 7.52, 20.43], [5.21, 0.0, 21.51], [2.61, 7.52, 23.63], [2.61, 4.51, 24.73], [5.24, 6.03, 25.75], [2.65, 8.51, 49.33], [0.91, 7.51, 48.2], [0.92, 7.51, 45.77], [2.65, 8.51, 44.65], [0.94, 7.52, 41.42], [2.68, 8.52, 40.29], [2.7, 8.51, 37.86], [0.96, 7.51, 36.74], [2.65, 8.48, 33.56], [0.92, 7.48, 32.43], [0.91, 7.49, 30.0], [2.65, 8.48, 28.87], [-4.29, 8.51, 49.33], [4.39, 7.51, 48.2], [4.39, 7.51, 45.77], [-4.29, 8.51, 44.65], [4.41, 7.52, 41.42], [-4.27, 8.52, 40.29], [-4.25, 8.51, 37.86], [4.43, 7.51, 36.74], [-4.29, 8.48, 33.56], [4.39, 7.48, 32.44], [4.4, 7.49, 30.0], [-4.29, 8.48, 28.85], [-0.82, 8.51, 49.33], [-2.56, 7.51, 48.2], [-2.56, 7.51, 45.77], [-0.82, 8.51, 44.65], [-2.53, 7.52, 41.42], [-0.8, 8.52, 40.29], [-0.78, 8.51, 37.86], [-2.51, 7.51, 36.74], [-0.82, 8.48, 33.56], [-2.56, 7.48, 32.43], [-2.55, 7.48, 30.01], [-0.82, 8.48, 28.85], [4.39, 5.51, 49.33], [2.65, 4.5, 48.2], [2.65, 4.5, 45.77], [4.39, 5.5, 44.65], [2.67, 4.51, 41.42], [4.41, 5.51, 40.29], [4.43, 5.51, 37.86], [2.7, 4.51, 36.74], [4.39, 5.47, 33.56], [2.65, 4.47, 32.44], [2.65, 4.47, 30.01], [4.39, 5.47, 28.9], [-2.56, 5.51, 49.33], [6.12, 4.5, 48.2], [6.12, 4.5, 45.77], [-2.56, 5.5, 44.65], [6.15, 4.51, 41.42], [-2.53, 5.51, 40.29], [-2.51, 5.51, 37.86], [6.17, 4.51, 36.74], [-2.56, 5.47, 33.56], [6.13, 4.47, 32.43], [6.14, 4.47, 30.0], [-2.55, 5.48, 28.85], [0.91, 5.51, 49.33], [-0.82, 4.5, 48.2], [-0.82, 4.5, 45.77], [0.91, 5.5, 44.65], [-0.8, 4.51, 41.42], [0.94, 5.51, 40.29], [0.96, 5.51, 37.86], [-0.78, 4.51, 36.74], [0.92, 5.47, 33.56], [-0.82, 4.47, 32.44], [-0.84, 4.47, 30.0], [0.92, 5.47, 28.89], [6.12, 2.5, 49.33], [4.39, 1.5, 48.2], [4.39, 1.49, 45.77], [6.12, 2.5, 44.65], [4.41, 1.5, 41.42], [6.15, 2.5, 40.29], [6.17, 2.5, 37.86], [4.43, 1.5, 36.74], [6.13, 2.47, 33.56], [4.39, 1.46, 32.44], [4.4, 1.45, 30.0], [6.13, 2.46, 28.87], [-0.82, 2.5, 49.33], [7.86, 1.5, 48.2], [7.86, 1.49, 45.77], [-0.82, 2.5, 44.65], [7.88, 1.5, 41.42], [-0.8, 2.5, 40.29], [-0.78, 2.5, 37.86], [7.9, 1.5, 36.74], [-0.82, 2.47, 33.56], [7.86, 1.46, 32.44], [7.86, 1.46, 30.0], [-0.82, 2.46, 28.87], [2.65, 2.5, 49.33], [0.91, 1.5, 48.2], [0.92, 1.49, 45.77], [2.65, 2.5, 44.65], [0.94, 1.5, 41.42], [2.68, 2.5, 40.29], [2.7, 2.5, 37.86], [0.96, 1.5, 36.74], [2.65, 2.47, 33.56], [0.91, 1.46, 32.44], [0.91, 1.45, 30.0], [2.65, 2.47, 28.9]], "largest_force_eV_per_A": 0.059}, "run_times": ["structure search with the learned potential PET-MAD and D3 (168 atoms): 161 s on 16 vCPUs (AMD EPYC).", "r²SCAN+rVV10 potentials and edges of a bulk crystal in our DFT code, 2 runs (3 to 8 atoms): 5 to 11 s each on 16 vCPUs (AMD EPYC).", "HSE06 band edges of a bulk crystal in our DFT code, 2 runs (3 to 8 atoms): 5 to 8 s each on 16 vCPUs (AMD EPYC).", "r²SCAN+rVV10 relaxation of a slab in our DFT code, 3 runs (60 to 168 atoms): 61 to 700 s each on 16 vCPUs (Intel Xeon).", "r²SCAN+rVV10 single point of a slab in our DFT code (168 atoms): 261 s on 60 vCPUs (Intel Xeon).", "r²SCAN+rVV10 single point of a slab in our DFT code, 2 runs (60 to 108 atoms): 88 to 137 s each on 16 vCPUs (AMD EPYC, Intel Xeon)."]}